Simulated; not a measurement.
{"reaction": "RhCl(CO)2 + Zn(C2H5)2 → Rh(C2H5)(CO)2 + Zn(C2H5)Cl", "what": "Exchange of ligands in the gas: Cl on Rh changes places with C2H5 on the Zn of Zn(C2H5)2.", "about": "One reaction of two uncharged molecules in the gas. The first is a precursor for atomic layer or chemical vapour deposition, a fragment of one or the product of its earlier exchanges, and the other a co-reactant, etchant, by-product or radical that it may meet. Such reactions run where doses overlap, and are only analogues of those on a surface. The reaction was listed by rule, so the same pair may react faster in another way, and its molecules may never have been made. Each is taken as a monomer, though some, such as BH3 and many of Al's, dimerise. Formulas show which atoms are joined, and no multiple bonds.", "method": {"program": "PySCF 2.15.1, in Gaussian basis sets with density fitting. Elements beyond Kr have scalar-relativistic core potentials, and lighter ones no relativity.", "search": "The learned potential OrbMol-v2 searched each molecule's shapes, conformers and spins. It sought the path from random guesses with the bonds half made, and by drawing the free molecules together, and followed each saddle down on both sides. Isomers of one complex are taken to interconvert freely.", "structures": "The lowest few forms of each molecule and the lowest path's saddles were relaxed in ωB97X-D3(BJ), in def2-TZVP with def2-SVP on C and H. So were that path's intermediates, and the reactants' complex and the deepest one where the potential binds them by over 34 kJ/mol, in one whole spin. That functional also gave the harmonic vibrations (by finite differences), the dipoles, the Mayer bond orders and the Hirshfeld charges, whose free atoms are spherical, spin-restricted Hartree–Fock ones.", "energies": "Single points on those structures in def2-TZVPD, with no counterpoise correction. ωB97M-V is the main method, and each molecule has the spin that is lowest in it. Open shells are unrestricted, and so is a singlet saddle, pair's complex or molecule with a partly filled d shell, where ωB97X-D3(BJ) finds that lower. Those states were tested for stability only in that functional, from which the others start. The d⁰ molecules of Cr, Ru and Os were tested too, unless a doubt says otherwise, but are taken as open shells only where all four functionals prefer that by 8 kJ/mol or more, since exact exchange favours it. Other singlet molecules are restricted and untested. r²SCAN has no exact exchange, and usually puts barriers too low. Spin–orbit coupling is left out, but for the levels of free O, OH and halogen atoms, which are from separate first-order PBE0 runs in our DFT code.", "CCSD(T)": "On restricted Hartree–Fock orbitals with a frozen core, in def2-TZVPP, plus MP2's change on going to def2-QZVPP. It isn't extrapolated to a complete basis. Transition metals' outer s and p shells, and the d shells of Ga to Br and In to I, are correlated in these valence bases with no counterpoise correction, which overbinds their saddles and complexes (by up to 26 kJ/mol, or 39%, in a few tests in MP2).", "thermal_terms": "Ideal gases at 1 bar, of rigid rotors with unscaled harmonic vibrations, each in one conformer. The entropy of modes under about 100 cm⁻¹ is damped by Grimme's formula. All the methods share these terms.", "rates": "Transition-state theory from the free reactants over each saddle, with Eckart's tunnelling. That is in series with their meeting, as hard spheres 5 Å across, and with the products' parting, by detailed balance with such a meeting (or for a single product, with its falling apart at kT/h). They're forward rates, in the limit of high pressure, with any complex in a steady state. An error of 10 kJ/mol changes one eightfold at 300 °C. The shared entropies' error can be tenfold too, and isn't in the spread."}, "known_errors": ["Against measurements on small molecules, ωB97M-V missed three of our five marks. Its reaction enthalpies are off by 7 kJ/mol on average (8%) in 27 cases with no transition metal, which passed, and by 20 (24%) in 14 with one, which missed. Its 16 rates of abstraction are off threefold on average, which passed. Its 12 other rates are off twentyfold, and their changes between like cases by 106%, which missed. The worst are its only two of transition metals: Ti(NMe2)4 with NH3 is ten million times too slow, for no known reason, and Fe(CO)4 with H2, which changes spin, 20,000 times too fast. Its 20 activation energies are off by 7 kJ/mol (42%), which missed. In that order CCSD(T), which lacks that Ti case, is off by 6%, 16%, elevenfold, eightfold and 21%. Four more cases have no calculated rate. Nearly all the rates are of silanes and germanes, and none is of Mo, W, Ru, Rh or Ir, nor of an exchange between centres, a silylation, an addition to an oxo or a transfer of O.", "In 47 random cases with a rate, most of them small, a separate search from other random starts gave one over ten times higher in 1 (2%), by 300,000 times, and over ten times lower in 2.", "DFT refines only the potential's lowest saddle for a stage, unless that fails. "], "molecules": {"RhCl(CO)2": {"spin": "singlet", "reacting_bonds": ["Rh–Cl 2.24 Å, order 0.84"], "charges_e": ["Rh +0.27"], "dipole_D": 3.4, "symmetry_number": 1}, "Zn(C2H5)2": {"spin": "singlet", "reacting_bonds": ["Zn–C 1.96 Å, order 0.97"], "charges_e": ["Zn +0.48"], "dipole_D": 0.13, "symmetry_number": 2}, "Rh(C2H5)(CO)2": {"spin": "singlet", "reacting_bonds": ["Rh–C 2.05 Å, order 0.75"], "charges_e": ["Rh +0.14"], "dipole_D": 2.65, "symmetry_number": 1}, "Zn(C2H5)Cl": {"spin": "singlet", "reacting_bonds": ["Zn–Cl 2.11 Å, order 1.02"], "charges_e": ["Zn +0.50"], "dipole_D": 2.61, "symmetry_number": 1}}, "reaction_enthalpy_at_298_K_kJ_mol": {"ωB97M-V": -90.3, "PW6B95-D3(BJ)": -91.8, "PBE0-D3(BJ)": -90.2, "r²SCAN-D4": -91.4, "CCSD(T)": -95.2, "range": "5.0 kJ/mol, 5% of their mean size", "signs": "agree"}, "of_which_zero_point_kJ_mol": 0.1, "reaction_entropy_at_298_K_J_mol_K": -20.9, "ωB97M-V_reaction_free_energy_at_1_bar_kJ_mol": {"100 °C": -82.8, "200 °C": -81.0, "300 °C": -79.4, "400 °C": -77.8}, "paths": [{"whole_spin": "singlet", "tries": 96, "path": "The lowest found. A lower one may exist.", "stages": [{"no_barrier": "On the potential the free reactants can fall together into an intermediate with both the old and the new bonds with no barrier. ωB97X-D3(BJ) single points at 24 places on that approach, from +5 to -192 kJ/mol over those molecules in their lowest spins, show none over 4 kJ/mol, though one between two of them wouldn't show, and that functional and basis tend to bind more than ωB97M-V does."}, {"no_saddle_in_DFT": "The potential has one between an intermediate with both the old and the new bonds and the products' complex. DFT converged one from it, but its descents didn't reach those minima.", "electronic_energy_of_the_potentials_saddle_over_the_free_reactants_kJ_mol": {"ωB97M-V": -161.7, "PW6B95-D3(BJ)": -166.3, "PBE0-D3(BJ)": -160.0, "r²SCAN-D4": -167.0, "range": "7.0 kJ/mol, 4% of their mean size", "signs": "agree"}}], "lowest_complexes_found": [{"what": "the products' complex", "enthalpy_over_the_free_reactants_at_298_K_kJ_mol": {"ωB97M-V": -161.2, "PW6B95-D3(BJ)": -162.4, "PBE0-D3(BJ)": -160.0, "r²SCAN-D4": -168.3, "range": "8.3 kJ/mol, 5% of their mean size", "signs": "agree"}, "entropy_at_298_K_J_mol_K": -184.0, "parting": ["Rh–Cl 2.41 Å, order 0.47", "Zn–C 2.53 Å, order 0.20"], "forming": ["Rh–C 2.12 Å, order 0.69", "Zn–Cl 2.32 Å, order 0.62"], "other_bonds_between_the_two": ["Rh–Zn 2.49 Å, order 0.29"], "charge_on_the_first_reactants_atoms_e": -0.07}, {"what": "an intermediate with both the old and the new bonds", "enthalpy_over_the_free_reactants_at_298_K_kJ_mol": {"ωB97M-V": -160.0, "PW6B95-D3(BJ)": -160.8, "PBE0-D3(BJ)": -158.6, "r²SCAN-D4": -165.5, "range": "6.9 kJ/mol, 4% of their mean size", "signs": "agree"}, "entropy_at_298_K_J_mol_K": -189.7, "parting": ["Rh–Cl 2.40 Å, order 0.48", "Zn–C 2.40 Å, order 0.26"], "forming": ["Rh–C 2.13 Å, order 0.65", "Zn–Cl 2.34 Å, order 0.60"], "other_bonds_between_the_two": ["Rh–Zn 2.50 Å, order 0.25"], "charge_on_the_first_reactants_atoms_e": -0.07}, {"what": "the reactants' complex", "enthalpy_over_the_free_reactants_at_298_K_kJ_mol": {"ωB97M-V": -89.7, "PW6B95-D3(BJ)": -82.8, "PBE0-D3(BJ)": -87.2, "r²SCAN-D4": -90.7, "range": "7.9 kJ/mol, 9% of their mean size", "signs": "agree"}, "entropy_at_298_K_J_mol_K": -191.6, "parting": ["Rh–Cl 2.32 Å, order 0.66", "Zn–C 1.98 Å, order 0.90"], "forming": ["Rh–C 3.58 Å, order 0.00", "Zn–Cl 2.59 Å, order 0.26"], "other_bonds_between_the_two": ["Rh–C 2.43 Å, order 0.22", "Rh–H 2.05 Å, order 0.16", "Rh–H 2.04 Å, order 0.16"], "charge_on_the_first_reactants_atoms_e": 0.05}]}], "rates": {"no_saddle": "The methods enter only by the reaction's free energy, so their agreement says nothing of the rate's error.", "°C": [100, 200, 300, 400], "log10_rate_constant_cm3_per_molecule_and_s": {"hard spheres": [-9.6, -9.5, -9.5, -9.5]}, "ωB97M-V_log10_chance_per_collision": [0.0, 0.0, 0.0, 0.0], "ωB97M-V_limited_at_300_°C_by": "the reactants' meeting, so this is only a ceiling, and the need to line up can make the real rate far lower"}, "doubts": ["Some of these results are doubtful; see the notes after them."], "notes_on_the_results": {"doubts": ["A stage of the singlet path has no saddle in DFT, and its rate takes that stage to be no bottleneck."]}, "run_times": ["search over shapes, conformers and spins, with the learned potential OrbMol-v2, 4 runs (6 to 15 atoms): 19 to 44 s each on 4 vCPUs (AMD EPYC).", "ωB97X-D3(BJ) relaxations and vibrations, and single points in four functionals, in PySCF (6 atoms): 1,873 s on 16 vCPUs (AMD EPYC).", "ωB97X-D3(BJ) relaxations and vibrations, and single points in four functionals, in PySCF, 2 runs (12 to 15 atoms): 303 to 340 s each on 8 vCPUs (AMD EPYC).", "ωB97X-D3(BJ) relaxations and vibrations, and single points in four functionals, in PySCF (9 atoms): 205 s on 4 vCPUs (AMD EPYC).", "search for a reaction's path, with the learned potential OrbMol-v2 (21 atoms): 467 s on 16 vCPUs (Intel Xeon).", "ωB97X-D3(BJ) single points along a path, in PySCF (21 atoms): 1,242 s on 16 vCPUs (Intel Xeon).", "ωB97X-D3(BJ) saddle search and vibrations, and single points in four functionals, in PySCF (21 atoms): 9,932 s on 16 vCPUs (Intel Xeon).", "ωB97X-D3(BJ) relaxation of a complex, its vibrations, and single points in four functionals, in PySCF, 3 runs (21 atoms): 2,122 to 3,097 s each on 16 vCPUs (AMD EPYC, Intel Xeon).", "CCSD(T) in a triple-zeta basis, and MP2 in that and a quadruple-zeta one, in PySCF, 2 runs (6 to 9 atoms): 350 to 564 s each on 8 vCPUs (AMD EPYC).", "CCSD(T) in a triple-zeta basis, and MP2 in that and a quadruple-zeta one, in PySCF, 2 runs (12 to 15 atoms): 1,313 to 1,568 s each on 16 vCPUs (AMD EPYC, Intel Xeon)."]}